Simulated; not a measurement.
{"property": "segregation of a dopant, solute or vacancy to a planar fault", "host": "BN", "host_structure": "zinc-blende", "fault": "coherent twin boundary on (1 1 1)", "guest": "Bi on a site of N, neutral", "series": ["Guests on sites of N at the coherent twin boundary on (1 1 1) in zinc-blende BN"], "definition": "A segregation energy is that of the cell with the guest at a site, less that with it at the reference, 7.6 Å from the fault's middle. A negative one means that the fault binds the guest. The twin is a rotated one, which keeps the crystal's polarity. The record is for this charge alone, which needn't be the stable one.", "method": "r²SCAN, with plane waves and PAW, in a fixed periodic cell of 384 sites, in which the faults lie 17 Å apart and the guest 8.8 Å from its images. The learned potential PET-MAD, which knows no charge, relaxed 24 starts, with the guest or its neighbours pushed off each site. r²SCAN relaxed every atom, from each ideal site, shaken and without symmetry. The plane waves faded out smoothly about a cutoff of 510 eV, with Gaussian smearing of 0.01 eV, and energies are taken to zero width. The k-mesh was 3×3×1, shifted off Γ. The DFT code's search for lower electronic states ran on each final structure, and included magnetic ones. HSE06 and PBEsol repeated the main sites as single points on r²SCAN's structures, at 480 and 480 eV. The structures were scaled by 0.999 for PBEsol, which brings the pure host to that functional's own volume. There is no spin–orbit coupling, and no vibration or temperature. Neighbours are listed out to 1.91 Å, or to 1.22 times the nearest one's distance if that is more.", "known_errors": "No segregation energy has been checked against a measurement. Wider or longer cells moved ten guests' energies by 0.003 eV (3%) on average, and at most by 0.019. A search with about three times the starts, and harder shakes, changed one of 32 cases drawn at random by over 0.01 eV: an interstitial H, by 0.08. None of those guests had a lone pair.", "segregation_energy_on_the_site_nearest_the_fault's_middle_eV": {"r2SCAN": -0.422, "HSE06": -0.398, "PBEsol": -0.416}, "agreement": "The methods agree on the sign. They span 0.024, or 6% of their mean size.", "sites": [{"height_ang": 0.79, "segregation_energy_eV": {"r2SCAN": -0.422, "HSE06": -0.398, "PBEsol": -0.416}, "r2SCAN": {"without_the_guest": {"stacking": "hexagonal", "neighbours_ang": "3 B at 1.564, 1 B at 1.576", "bader_charge_e": -2.26}, "neighbours_ang": "3 B at 1.968, 1 B at 1.975", "move_off_the_site_ang": 0.02, "bader_charge_e": 0.09, "gap_on_a_mesh_that_misses_the_band_edges_eV": 3.24}}, {"height_ang": -1.31, "segregation_energy_eV": {"r2SCAN": -0.125, "HSE06": -0.11, "PBEsol": -0.123}, "r2SCAN": {"without_the_guest": {"stacking": "cubic", "neighbours_ang": "4 B at 1.564", "bader_charge_e": -2.27}, "neighbours_ang": "4 B at 1.969", "move_off_the_site_ang": 0.01, "bader_charge_e": 0.12, "gap_on_a_mesh_that_misses_the_band_edges_eV": 3.18}}, {"height_ang": 2.87, "segregation_energy_eV": {"r2SCAN": 0.043}, "r2SCAN": {"without_the_guest": {"stacking": "cubic", "neighbours_ang": "4 B at 1.563", "bader_charge_e": -2.26}, "neighbours_ang": "3 B at 1.963, 1 B at 1.968", "move_off_the_site_ang": 0.0, "bader_charge_e": 0.09, "gap_on_a_mesh_that_misses_the_band_edges_eV": 3.22}}, {"height_ang": -3.4, "segregation_energy_eV": {"r2SCAN": 0.011}, "r2SCAN": {"without_the_guest": {"stacking": "cubic", "neighbours_ang": "4 B at 1.563", "bader_charge_e": -2.26}, "neighbours_ang": "3 B at 1.964, 1 B at 1.970", "move_off_the_site_ang": 0.01, "bader_charge_e": 0.1, "gap_on_a_mesh_that_misses_the_band_edges_eV": 3.1}}, {"height_ang": 7.04, "segregation_energy_eV": {"r2SCAN": 0.002}, "r2SCAN": {"without_the_guest": {"stacking": "cubic", "neighbours_ang": "4 B at 1.563", "bader_charge_e": -2.26}, "neighbours_ang": "3 B at 1.964, 1 B at 1.971", "move_off_the_site_ang": 0.0, "bader_charge_e": 0.11, "gap_on_a_mesh_that_misses_the_band_edges_eV": 3.09}}, {"height_ang": -7.56, "role": "the reference", "stands_at_eV": 0.0, "r2SCAN": {"without_the_guest": {"stacking": "cubic", "neighbours_ang": "4 B at 1.563", "bader_charge_e": -2.26}, "neighbours_ang": "3 B at 1.964, 1 B at 1.971", "move_off_the_site_ang": 0.0, "bader_charge_e": 0.11, "gap_on_a_mesh_that_misses_the_band_edges_eV": 3.06}}], "change_in_the_fault's_energy_for_each_percent_of_those_sites_mJ_per_m2": {"about": "It's an estimate for dilute guests spread at random, with no segregation. One part sums the energies on the 4 atomic planes of N nearest the fault, and is uncertain by about 0.6, from the reference alone. The other is from the fault's own stress, as each per cent changes the lattice by +0.638%, taken as alike along all axes.", "r2SCAN": -5.0, "its_parts": {"from_the_sites": -14.0, "from_the_lattice": 9.0}}, "relaxation_volume_at_the_reference_from_the_cell's_pressure_r2SCAN_ang3": 22.5, "clean_fault_r2SCAN": {"energy_mJ_per_m2": 93.8, "expansion_along_the_normal_ang": 0.019, "volume_for_each_site_ang3": 5.89}, "perfect_crystal_r2SCAN": {"space_group": "F-43m (216)", "unstrained_cell_to_which_the_indices_refer": {"a_ang": 3.61, "b_ang": 3.61, "c_ang": 3.61, "alpha": 90.0, "beta": 90.0, "gamma": 90.0}, "bulk_modulus_at_fixed_shape_and_sites_GPa": 391, "unstrained_gap_eV": 5.0}, "structures_r2SCAN": {"about": "The atoms are those nearest the guest, in Å from it, with z along the fault's normal.", "cell_ang": [[7.657, -4.421, 0.0], [0.0, 8.842, 0.0], [0.0, 0.0, 33.382]], "at_a_height_of_0.79_ang": ["Bi 0.000 0.000 0.000", "B 1.595 0.920 0.694", "B -1.595 0.921 0.694", "B 0.000 -1.841 0.694", "B 0.000 0.000 -1.975", "N 1.352 2.296 0.031", "N 2.665 0.023 0.031", "N -1.313 -2.320 0.031", "N 1.312 -2.320 0.031", "N -2.665 0.023 0.031", "N -1.353 2.296 0.031", "N -1.327 0.766 -2.212", "N 0.000 -1.532 -2.212", "N 1.326 0.766 -2.212", "N -1.344 0.776 2.219", "N 0.000 -1.551 2.219", "N 1.343 0.776 2.219"], "at_the_reference": ["Bi 0.000 0.000 0.000", "B -1.598 -0.922 0.674", "B 1.597 -0.922 0.674", "B 0.000 1.845 0.674", "B 0.000 0.000 -1.971", "N 1.321 2.314 0.014", "N 2.665 -0.013 0.014", "N -1.344 -2.301 0.014", "N 1.344 -2.301 0.014", "N -2.665 -0.013 0.014", "N -1.321 2.314 0.014", "N 1.327 0.766 -2.209", "N 0.000 -1.532 -2.209", "N -1.327 0.766 -2.209", "N -1.346 -0.777 2.202", "N 1.346 -0.777 2.202", "N 0.000 1.554 2.202"]}, "run_times": ["r²SCAN relaxation of the perfect crystal, in the DFT code (2 atoms): 6 s on 8 vCPUs (AMD EPYC).", "r²SCAN relaxation of a fault, with single points of it and of the perfect crystal, in the DFT code (32 atoms): 139 s on 16 vCPUs (Intel Xeon).", "a search of a guest's sites and forms on the learned potential PET-MAD (384 atoms): 526 s on 32 vCPUs (AMD EPYC).", "r²SCAN runs of the wide cell without a guest, in the DFT code, 2 runs (384 atoms): 26 to 224 s each on 16 vCPUs (AMD EPYC).", "r²SCAN relaxation and single point of a guest at one site, in the DFT code, 6 runs (384 atoms): 513 to 3,571 s each on 16 vCPUs (AMD EPYC, Intel Xeon).", "HSE06 single points on r²SCAN's structures, in the DFT code (384 atoms): 101 s on one H100.", "PBEsol search for the perfect crystal's volume, in the DFT code (2 atoms): 4 s on 8 vCPUs (AMD EPYC).", "PBEsol single points on r²SCAN's structures, in the DFT code, 3 runs (384 atoms): 269 to 347 s each on 16 vCPUs (AMD EPYC 9755)."]}